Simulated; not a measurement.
{"formula": "SrV2O6", "space_group": "C222", "property": "effective masses", "method": {"name": "r²SCAN without spin–orbit coupling or phonons, as the bare bands' conductivity masses, averaged over each edge's carriers at 300 K", "program": "The DFT code and BoltzTraP2 26.3.1"}, "notes": ["A carrier's mass is the harmonic mean over directions.", "The distance to the next band is the least at one k-point, among the states within 0.1 eV of the edge.", "A density-of-states mass gives the effective density of states at 300 K, and can lie under the conductivity mass where a band isn't parabolic.", "Coordinates of k are in the reciprocal axes of the conventional cell.", "The remaining notes are on the crystal's structure and ground state.", "In our tests on thirteen oxides of pentavalent V, the gap in r²SCAN was from 13% narrower than the measured one to 30% wider, and more often wider."], "caution": "Some of these results are doubtful; see the notes after them.", "structure": {"cell": {"a": 8.253, "b": 12.369, "c": 7.64}, "sites": [["Sr", "2a", 0, 0, 0], ["Sr", "4h", 0, 0.1708, 0.5], ["V", "4k", 0.25, 0.25, 0.9222], ["V", "8l", 0.184, 0.4298, 0.2598], ["O", "4j", 0, 0.5, 0.239], ["O", "8l", 0.0865, 0.2373, 0.8015], ["O", "8l", 0.1604, 0.0105, 0.7002], ["O", "8l", 0.1786, 0.3425, 0.4202], ["O", "8l", 0.2435, 0.3702, 0.0547]], "relaxed_in": "r²SCAN", "starting_structure": "a guess, made by putting other elements into another crystal's structure, and relaxing or resizing it with learned potentials"}, "values": {"electron_mass_mₑ": 4.1, "electron_masses_by_direction_mₑ": {"along b": 2.4, "along a": 4.9, "along c": 10}, "electron_density_of_states_mass_mₑ": 4.2, "effective_density_of_conduction_states_at_300_K_per_cm3": 2.2e+20, "conduction_bottom_at": "zone-boundary point k = (0, 1, 0.5)", "distance_to_the_next_conduction_band_eV": 0.05, "hole_mass_mₑ": 7.0, "hole_masses_by_direction_mₑ": {"along a": 3.8, "along c": 11, "along b": 12}, "hole_density_of_states_mass_mₑ": 5.5, "effective_density_of_valence_states_at_300_K_per_cm3": 3.3e+20, "valence_top_at": "Γ", "distance_to_the_next_valence_band_eV": 0.0}, "ground_state": {"method": "r²SCAN", "program": "dft", "energy_above_hull_meV_per_atom": 0, "magnetic_order": "none"}, "notes_on_the_results": {"on_the_method": {"known_error": "We have no test on bands as narrow as its electrons' and holes', whose masses depend strongly on the functional, and whose real carriers often hop as small polarons."}}, "run_times": {"this_property": ["r²SCAN single point with band energies, 5 runs (27 atoms, 3×3×3 k-mesh): from 18 s (bands at 32 k-points) to 69 s (bands at 320 k-points) on 16 vCPUs (AMD EPYC), summing to 3.8 min.", "BoltzTraP2, band interpolation and Boltzmann transport (27 atoms, 12 bands, 266 irreducible k-points): 6 s on 4 vCPUs (AMD EPYC).", "Together these used 61 vCPU-minutes."]}}